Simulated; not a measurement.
{"subject": "Diffusion of S in place of Si, with one Si vacancy, along the coincidence interface of Si-terminated CoSi2(111) with Si-terminated 3C-SiC(111)", "series": ["Vacancies, alone or with a guest, diffusing along the coincidence interface of Si-terminated CoSi2(111) with Si-terminated 3C-SiC(111), in which the moving element changes", "Diffusion of S in place of Si, with one Si vacancy, along interfaces of CoSi2 (fluorite), in which the liner or cap changes"], "method": "Plane-wave PAW r²SCAN, at a cutoff of 510 eV, with no spin–orbit coupling, zero-point energy, tunnelling or entropy. The periodic cell has 212 sites and one defect, 11.3 Å from its images. Its size is fixed, as are the atoms at its second interface, 12.5 Å away through the CoSi2 and 10.1 Å on the other side. The perfect crystal's cell has 96 sites, and meshes that are about as dense. A learned potential proposed the defect's forms and the hops between them, some of several atoms at once, from 4.5 Å into the CoSi2, where heights are negative, to 1.0 Å beyond the interface. Any Si site of the SiC in that zone counted as the wire's do. The guest wasn't tried on the other sites of the SiC or inside that, where it may lie lower. An optimiser of ours then relaxed on r²SCAN's forces the forms that might be lowest, and the forms and saddles of the lowest routes, aiming at 0.03 eV/Å, on 4 k-points and with a Gaussian smearing of 0.25 eV. Those runs had no spin. It passed by those of the host's hops that the potential, corrected by the case's DFT results, put about 0.3 eV or more under their route's top. For some lesser hop it found only a path that stays under the route's top, and no saddle. Hops in which atoms pass from site to site in a ring round the cell, or that take an antisite about half its width from the rest of the defect, were left out. Each relaxed hop was traced from end to end, in steps that move no atom by more than about 1 Å, so a short one may have no points but its ends and its top. No frequencies were calculated. Each energy is a single point on 25 k-points, with a search for lower electronic states, extrapolated from a smearing of 0.15 eV. There the program solves a few k-points and interpolates to the rest, and the search's trials take a coarser mesh. The other methods are such single points on r²SCAN's deciding structures, on 25 k-points, scaled to their own volume of CoSi2: PBEsol (390 eV, lengths × 0.9993) and RPBE (390 eV, lengths × 1.0144). Lengths, charges and moments are r²SCAN's. A route is a chain of hops that carries S on without end, at least partly along the named direction, and its migration barrier is its highest point over that defect's lowest form. A guest and its vacancy or extra atom travel together, within about half the cell's width, so routes on which they part are left out. Of the host's atoms only Si was sent from site to site, so forms and routes with antisites weren't sought, though any that turned up count. They could raise or lower the barrier. Each migration barrier counts from the lowest state in its own cell, so where the interface binds the mover it can have a higher one than the crystal and still carry more.", "known_errors": "In random cases without a gap, a second search, twice as hard and on another potential, changed the easiest direction's value by 0.03 eV on average (2% of the mean value), and by over 0.1 eV in 4 of 32, and the other direction's by 0.02 eV on average (1% of the mean value), and by over 0.1 eV in 3 of 32. In tests, mostly of metals' grain boundaries, a new search in a cell of about twice the area changed the easiest direction's value by 0.15 eV on average (8% of the mean value), and by over 0.1 eV in 7 of 12, and the other direction's by 0.13 eV on average (6% of the mean value), and by over 0.1 eV in 3 of 11. One ordered boundary or interface at 0 K isn't a real one, which is more disordered and has many routes. ", "lab_check": "This sort missed its lab check, of activation energies along wires' interfaces. Differences between liners or caps were off by 0.39 eV, or 128% of their measured size. Real liners and caps are often amorphous, and ours are crystals.", "clean_interface": {"method": "r²SCAN", "surface_cells_of_wire_and_partner": [9, 13], "angle_between_their_shortest_lattice_vectors_deg": 13.9, "wire_strain_percent": 0, "partner_principal_strains_percent": [1.5, 1.5], "wire_thickness_A": 12.5, "partner_thickness_A": 10.2, "wire_atoms_in_a_full_layer": 27, "wire_atoms_added_at_the_interface": 0, "wires_outer_layers": [{"atoms": 27, "spacing_from_the_partners_first_layer_A": 2.81}], "pairs_across_the_interface": {"Co-C": {"shortest_A": 3.48}, "Co-Si": {"shortest_A": 2.53, "within_2.84_A": {"pairs_per_nm2": 5.4, "mean_A": 2.58}}, "Si-C": {"shortest_A": 2.94}, "Si-Si": {"shortest_A": 2.36, "within_2.66_A": {"pairs_per_nm2": 8.2, "mean_A": 2.46}}}, "a_layer_of_the_wire": "It has 3 planes, over which its values are means. The outermost plane is 2.18 Å from the partner's first layer.", "work_of_separation_J_m2": 2.98, "work_of_parting_one_layer_within_the_wire_J_m2": 3.09, "found_by": "learned potentials' searches over translations and the number of the wire's formula units, with the lowest forms relaxed in r²SCAN. The orientation and termination were chosen, and the interface was kept sharp."}, "in_the_perfect_crystal": [{"defect": "S in place of Si, with one Si vacancy", "searched": {"PET-MAD": {"starts": 97, "forms": 7, "paths": 15}, "r²SCAN": {"forms": 2, "paths": 2}}, "forms": [{"form": "A", "S": {"neighbours_A": {"Co": [2.19, 2.19, 2.21, 2.21], "Si": [2.73, 2.73, 2.73, 2.73, 2.81]}, "next_atom_beyond_those_A": 3.69, "Voronoi_volume_A3": 13.9, "from_the_nearest_Si_site_A": 0.05, "Bader_charge_e": -0.68}, "emptiest_Si_site_before_it_was_emptied": {"neighbours_A": {"Co": [2.3, 2.3, 2.3, 2.3], "Si": [2.66, 2.66, 2.66, 2.66, 2.66, 2.66]}, "next_atom_beyond_those_A": 3.76, "Voronoi_volume_A3": 13.5}, "nearest_atom_to_that_site_now_A": 2.16, "S_to_that_A": 2.61, "over_the_lowest_form_eV": {"r²SCAN": 0.0}}], "main_hops": [{"hop": 1, "between_forms": ["A", "one that isn't listed"], "atoms_that_move_A": [["Si", 2.75]], "Si_at_the_top": {"neighbours_A": {"Co": [2.13, 2.15]}, "next_atom_beyond_those_A": 2.55, "Voronoi_volume_A3": 15.5, "Bader_charge_e": 0.75}, "top_over_the_lowest_form_eV": {"r²SCAN": 2.04}}, {"hop": 2, "between_forms": ["A", "A"], "atoms_that_move_A": [["S", 2.56]], "S_at_the_top": {"neighbours_A": {"Co": [2.11, 2.11]}, "next_atom_beyond_those_A": 2.46, "Voronoi_volume_A3": 15.0, "Bader_charge_e": -0.64}, "top_over_its_two_ends_eV": {"r²SCAN": [2.08, 2.08]}, "top_over_the_lowest_form_eV": {"r²SCAN": 2.08}}], "lowest_route_in_any_direction": {"hops_in_a_repeat": 6, "repeat_A": 3.76, "highest_hop": 2, "migration_barrier_eV": {"r²SCAN": 2.08, "PBEsol": 1.86, "RPBE": 1.73}}}], "at_the_interface": [{"defect": "S in place of Si, with one Si vacancy", "searched": {"PET-MAD": {"starts": 614, "forms": 302, "paths": 403}, "r²SCAN": {"forms": 41, "paths": 22, "further_tops_looked_at": 17}}, "forms": [{"form": "A", "S": {"height_A": -1.01, "neighbours_A": {"Co": [2.22, 2.25, 2.26], "Si": [2.23]}, "next_atom_beyond_those_A": 2.85, "Voronoi_volume_A3": 15.9, "from_the_nearest_Si_site_A": 0.2, "Bader_charge_e": -1.03}, "emptiest_Si_site_before_it_was_emptied": {"height_A": -2.48, "neighbours_A": {"Co": [2.27, 2.28, 2.32, 2.41], "Si": [2.49, 2.52, 2.58, 2.62, 2.69, 2.76]}, "next_atom_beyond_those_A": 3.71, "Voronoi_volume_A3": 13.0}, "nearest_atom_to_that_site_now_A": 1.77, "S_to_that_A": 2.53, "host_atoms_well_off_their_sites": 1, "over_the_lowest_form_eV": {"r²SCAN": 0.0}}, {"form": "B", "S": {"height_A": -0.94, "neighbours_A": {"Si": [2.21], "Co": [2.25, 2.27, 2.3]}, "next_atom_beyond_those_A": 2.59, "Voronoi_volume_A3": 14.7, "from_the_nearest_Si_site_A": 0.34, "Bader_charge_e": -1.05}, "emptiest_Si_site_before_it_was_emptied": {"height_A": -1.02, "neighbours_A": {"Co": [2.24, 2.25, 2.27], "Si": [2.39, 2.44, 2.61, 2.76]}, "next_atom_beyond_those_A": 2.94, "Voronoi_volume_A3": 13.8}, "nearest_atom_to_that_site_now_A": 1.68, "S_to_that_A": 3.49, "over_the_lowest_form_eV": {"r²SCAN": 0.03}}, {"form": "C", "S": {"height_A": -1.0, "neighbours_A": {"Co": [2.2, 2.23, 2.26], "Si": [2.25]}, "next_atom_beyond_those_A": 2.64, "Voronoi_volume_A3": 14.6, "from_the_nearest_Si_site_A": 0.2, "Bader_charge_e": -1.0}, "emptiest_Si_site_before_it_was_emptied": {"height_A": -1.1, "neighbours_A": {"Co": [2.18, 2.19, 2.19]}, "next_atom_beyond_those_A": 2.52, "Voronoi_volume_A3": 13.2}, "nearest_atom_to_that_site_now_A": 2.06, "S_to_that_A": 3.7, "over_the_lowest_form_eV": {"r²SCAN": 0.2}}, {"form": "D", "S": {"height_A": -0.68, "neighbours_A": {"Si": [2.13, 2.17], "Co": [2.19, 2.22, 2.28]}, "next_atom_beyond_those_A": 2.8, "Voronoi_volume_A3": 13.1, "from_the_nearest_Si_site_A": 1.67, "Bader_charge_e": -1.34}, "emptiest_Si_site_before_it_was_emptied": {"height_A": -1.15, "neighbours_A": {"Co": [2.27, 2.27, 2.3], "Si": [2.36, 2.49, 2.53, 2.64]}, "next_atom_beyond_those_A": 3.28, "Voronoi_volume_A3": 14.6}, "nearest_atom_to_that_site_now_A": 1.84, "S_to_that_A": 2.63, "host_atoms_well_off_their_sites": 2, "over_the_lowest_form_eV": {"r²SCAN": 2.44}}], "main_hops": [{"hop": 1, "between_forms": ["one that isn't listed", "one that isn't listed"], "atoms_that_move_A": [["S", 2.63]], "S_at_the_top": {"height_A": -0.72, "neighbours_A": {"Co": [2.08, 2.24], "Si": [2.14, 2.17]}, "next_atom_beyond_those_A": 2.63, "Voronoi_volume_A3": 14.0, "Bader_charge_e": -1.31, "moment_muB": 0.0}, "top_over_the_lowest_form_eV": {"r²SCAN": 2.59}}, {"hop": 2, "between_forms": ["one that isn't listed", "one that isn't listed"], "atoms_that_move_A": [["Si", 2.82]], "Si_at_the_top": {"height_A": -2.93, "neighbours_A": {"Co": [2.18, 2.21, 2.39], "Si": [2.6, 2.74, 2.75]}, "next_atom_beyond_those_A": 2.83, "Voronoi_volume_A3": 15.7, "Bader_charge_e": 0.6}, "top_over_the_lowest_form_eV": {"r²SCAN": 2.61}}, {"hop": 3, "between_forms": ["D", "C"], "atoms_that_move_A": [["S", 2.56], ["Co", 0.85], ["Si", 0.84]], "S_at_the_top": {"height_A": -0.65, "neighbours_A": {"Co": [2.13, 2.19], "Si": [2.13, 2.22]}, "next_atom_beyond_those_A": 2.67, "Voronoi_volume_A3": 13.9, "Bader_charge_e": -1.34}, "top_over_its_two_ends_eV": {"r²SCAN": [0.26, 2.51]}, "top_over_the_lowest_form_eV": {"r²SCAN": 2.7}}], "lowest_route_along_[-101]": {"hops_in_a_repeat": 32, "repeat_A": {"[-101]": 5.64, "[1-21]": 9.76}, "highest_hop": 3, "migration_barrier_eV": {"r²SCAN": 2.7, "PBEsol": 2.64, "RPBE": 2.37}}, "lowest_route_along_[1-21]": {"hops_in_a_repeat": 32, "repeat_A": {"[-101]": 5.64, "[1-21]": 9.76}, "highest_hop": 3, "migration_barrier_eV": {"r²SCAN": 2.7, "PBEsol": 2.64, "RPBE": 2.37}}}], "result": {"in the perfect crystal": {"migration_barrier_eV": {"r²SCAN": 2.08, "PBEsol": 1.86, "RPBE": 1.73}}, "along [-101]": {"migration_barrier_eV": {"r²SCAN": 2.7, "PBEsol": 2.64, "RPBE": 2.37}}, "along [1-21]": {"migration_barrier_eV": {"r²SCAN": 2.7, "PBEsol": 2.64, "RPBE": 2.37}}, "segregation_energy_eV_negative_if_bound": {"r²SCAN": -1.64, "PBEsol": -1.62, "RPBE": -1.5}, "easiest_top_over_the_lowest_state_in_the_perfect_crystal_eV": {"r²SCAN": 1.06, "PBEsol": 1.02, "RPBE": 0.87}, "easiest_direction_less_the_perfect_crystal_eV": {"r²SCAN": 0.62, "PBEsol": 0.78, "RPBE": 0.64}, "agreement": "The methods agree on the sign. In r²SCAN, PBEsol and RPBE the migration barrier is higher along the interface. They span 0.16 eV, or 21% of the largest.", "with_the_segregation_energy_counted": {"about": "That difference plus the segregation energy is the change in the activation energy of the flux that this defect carries, while it's dilute and in equilibrium with the perfect crystal. A strongly bound one soon fills its sites, and then gains less. Another defect may carry more.", "easiest_direction_less_the_perfect_crystal_eV": {"r²SCAN": -1.02, "PBEsol": -0.85, "RPBE": -0.86}, "agreement": "The methods agree on the sign. In r²SCAN, PBEsol and RPBE that flux has a lower activation energy along the interface. They span 0.17 eV, or 17% of the largest."}, "log10_rates": {"about": "The common logarithm of (kT/h) exp(−E/kT), per second, with that migration barrier as E. The prefactor is assumed, and entropies and correlation are left out, so it may be off by a few powers of ten. It's for a defect that is already there.", "at_100_C": {"easiest direction": {"r²SCAN": -23.6, "PBEsol": -22.8, "RPBE": -19.1, "spread": 4.5}, "perfect crystal": {"r²SCAN": -15.2, "PBEsol": -12.2, "RPBE": -10.5, "spread": 4.7}}, "at_400_C": {"easiest direction": {"r²SCAN": -7.1, "PBEsol": -6.6, "RPBE": -4.6, "spread": 2.5}, "perfect crystal": {"r²SCAN": -2.4, "PBEsol": -0.8, "RPBE": 0.2, "spread": 2.6}}}}, "structures": {"of": "S in place of Si, with one Si vacancy, at the interface, relaxed in r²SCAN", "cell_A": [[11.2757, 0.0, 0.0], [-5.6379, 9.765, 0.0], [0.0, 0.0, 22.6216]], "interface_at_z_A": 11.31, "symbols": "Co Co Co Co Co Co Co Co Co C C C C C C C C C C C C C Si Si Si Si Si Si Si Si Si Si Si Si Si Si Si Si Si Si Si Si Si Si Si Si Si Si Si Si Si Si Si Co Co Co Co Co Co Co Co Co Co Co Co Co Co Co Co Co Co Co Co Co Co Co Co Co Co Co C C C C C C C C C C C C C C C C C C C C C C C C C C C C C C C C C C C C C C C Si Si Si Si Si Si Si Si Si Si Si Si Si Si Si Si Si Si Si Si Si Si Si Si Si Si Si Si Si Si Si Si Si Si Si Si Si Si Si Si Si Si Si Si Si Si Si Si Si Si Si Si Si Si Si Si Si Si Si Si Si Si Si Si Si Si Si Si Si Si Si Si Si Si Si Si Si Si Si Si Si Si Si Si Si Si Si Si Si Si Si S", "lowest_form_A": [[3.52, 9.18, 0.22], [7.62, 2.18, 0.18], [5.58, 5.51, 0.18], [-4.07, 8.22, 0.22], [0.56, 2.13, 0.22], [-1.73, 5.23, 0.85], [-0.24, 8.65, 0.85], [3.72, 2.08, 0.18], [1.98, 5.65, 0.85], [-0.99, 3.49, 20.52], [1.18, 1.27, 20.56], [2.13, 4.2, 20.49], [-2.11, 8.88, 20.52], [4.35, 2.07, 20.63], [5.26, 4.96, 20.63], [0.0, 6.51, 20.6], [0.94, 9.51, 20.49], [7.31, 2.73, 20.63], [-3.06, 5.83, 20.49], [3.12, 7.15, 20.52], [9.59, 0.39, 20.56], [6.15, 8.11, 20.56], [0.0, 0.0, 22.28], [-1.45, 3.33, 22.35], [-3.43, 6.1, 22.3], [-2.02, 9.36, 22.35], [2.08, 3.74, 22.3], [0.0, 6.51, 22.53], [1.36, 9.69, 22.3], [5.64, 3.26, 22.18], [3.49, 6.84, 22.35], [9.61, 1.35, 1.14], [7.44, 4.28, 1.16], [5.31, 7.64, 1.14], [2.0, 0.78, 1.14], [0.26, 4.25, 1.18], [-2.08, 7.42, 1.18], [5.62, 1.18, 1.16], [3.86, 4.31, 1.16], [1.83, 7.86, 1.18], [9.04, 2.17, 20.0], [0.0, 0.0, 19.83], [0.77, 2.98, 19.95], [-3.44, 7.62, 19.95], [3.0, 0.85, 20.0], [3.9, 3.78, 19.94], [-1.33, 5.28, 19.96], [-0.4, 8.28, 19.96], [6.06, 1.49, 19.94], [6.96, 4.5, 19.94], [1.74, 5.97, 19.96], [2.68, 8.94, 19.95], [4.88, 6.74, 20.0], [5.54, 7.69, 3.4], [9.48, 1.27, 3.41], [7.53, 4.44, 3.41], [-1.85, 7.78, 3.44], [1.96, 1.06, 3.4], [0.02, 4.43, 3.44], [1.93, 7.76, 3.54], [5.7, 1.29, 3.49], [3.8, 4.4, 3.42], [-3.72, 6.64, 6.53], [0.04, 0.18, 6.54], [-1.79, 3.42, 6.56], [0.02, 6.66, 6.6], [-1.86, 9.91, 6.57], [1.94, 3.41, 6.54], [3.77, 6.69, 6.57], [1.89, 9.96, 6.64], [5.68, 3.5, 6.61], [-1.81, 5.49, 9.74], [-3.95, 8.69, 9.62], [0.27, 2.37, 9.8], [1.93, 5.68, 9.78], [-0.19, 8.79, 9.86], [3.99, 2.32, 9.51], [5.57, 6.04, 9.76], [3.36, 9.21, 9.49], [7.56, 2.23, 9.46], [-2.14, 8.78, 13.05], [0.01, 6.48, 12.92], [0.89, 9.47, 13.02], [2.12, 4.16, 12.97], [3.08, 7.16, 12.95], [9.52, 0.39, 13.08], [4.31, 1.96, 13.04], [5.24, 4.93, 13.08], [6.14, 7.91, 13.12], [1.21, 1.17, 13.06], [7.36, 2.67, 13.06], [-3.02, 5.74, 13.05], [-0.92, 3.46, 13.01], [-1.71, 6.99, 15.53], [0.42, 4.73, 15.51], [1.31, 7.71, 15.5], [2.58, 2.47, 15.54], [3.46, 5.46, 15.53], [4.35, 8.44, 15.54], [4.78, 0.22, 15.56], [5.64, 3.21, 15.56], [6.53, 6.21, 15.59], [-3.89, 9.24, 15.55], [7.8, 0.94, 15.57], [8.67, 3.96, 15.56], [-0.47, 1.72, 15.54], [-1.3, 5.25, 18.06], [0.82, 2.99, 18.04], [1.73, 5.98, 18.06], [3.02, 0.78, 18.08], [3.91, 3.75, 18.05], [4.82, 6.73, 18.08], [-0.42, 8.24, 18.06], [6.06, 1.48, 18.07], [6.95, 4.47, 18.07], [-3.44, 7.53, 18.05], [2.62, 8.95, 18.05], [9.08, 2.19, 18.08], [-0.0, -0.02, 17.97], [-3.84, 8.63, 2.63], [0.16, 2.22, 2.64], [-1.87, 5.59, 2.99], [0.08, 8.88, 2.98], [3.77, 2.22, 2.61], [1.92, 5.56, 3.01], [3.72, 8.9, 2.63], [7.57, 2.25, 2.61], [5.65, 5.52, 2.6], [0.02, 0.1, 4.23], [9.42, 3.38, 4.29], [7.47, 6.64, 4.24], [3.84, 0.17, 4.32], [1.94, 3.28, 4.24], [0.03, 6.65, 4.33], [7.6, 0.21, 4.32], [5.68, 3.42, 4.31], [3.79, 6.59, 4.3], [-1.85, 7.75, 5.78], [1.91, 1.22, 5.74], [0.07, 4.49, 5.78], [1.89, 7.78, 5.84], [5.66, 1.28, 5.82], [3.8, 4.52, 5.77], [5.64, 7.76, 5.74], [9.45, 1.26, 5.75], [7.58, 4.49, 5.74], [-3.76, 8.81, 7.31], [0.1, 2.36, 7.36], [-1.84, 5.57, 7.35], [0.02, 8.84, 7.43], [3.82, 2.32, 7.28], [1.91, 5.59, 7.38], [3.78, 8.88, 7.26], [7.58, 2.38, 7.25], [5.63, 5.69, 7.36], [-0.03, 6.68, 8.87], [-1.97, 9.8, 8.8], [2.06, 3.45, 8.84], [3.68, 6.9, 8.84], [5.7, 3.71, 8.84], [7.59, 6.57, 8.79], [-0.02, 0.28, 8.8], [-1.78, 3.4, 8.82], [-2.05, 7.64, 10.29], [2.12, 1.15, 10.24], [0.11, 4.52, 10.19], [1.78, 7.84, 10.17], [3.85, 4.54, 10.22], [5.21, 8.27, 10.38], [9.53, 1.49, 10.26], [7.48, 4.47, 10.24], [-3.41, 7.51, 12.44], [-1.34, 5.24, 12.29], [-0.41, 8.26, 12.3], [0.76, 2.89, 12.3], [1.74, 5.91, 12.23], [2.62, 8.93, 12.38], [2.96, 0.74, 12.46], [3.89, 3.73, 12.45], [4.88, 6.66, 12.38], [-0.03, -0.18, 12.47], [6.04, 1.44, 12.5], [6.97, 4.45, 12.49], [9.1, 2.15, 12.48], [-3.02, 5.73, 14.94], [-0.89, 3.48, 14.9], [0.0, 6.48, 14.85], [1.26, 1.21, 14.94], [2.14, 4.21, 14.88], [3.05, 7.2, 14.87], [-2.15, 8.75, 14.93], [4.32, 1.97, 14.95], [5.22, 4.97, 14.96], [6.11, 7.95, 14.98], [0.87, 9.47, 14.93], [7.37, 2.7, 14.96], [9.53, 0.43, 14.96], [8.68, 3.97, 17.46], [-0.46, 1.73, 17.42], [0.42, 4.74, 17.42], [-3.89, 9.26, 17.43], [2.57, 2.51, 17.44], [3.48, 5.5, 17.44], [-1.72, 7.0, 17.43], [4.76, 0.24, 17.46], [5.64, 3.23, 17.45], [6.54, 6.24, 17.46], [1.31, 7.72, 17.42], [7.8, 0.94, 17.46], [4.35, 8.46, 17.42], [5.79, 1.2, 10.3]], "top_of_the_easiest_route_A": [[3.52, 9.18, 0.22], [7.62, 2.18, 0.18], [5.58, 5.51, 0.18], [-4.07, 8.22, 0.22], [0.56, 2.13, 0.22], [-1.73, 5.23, 0.85], [-0.24, 8.65, 0.85], [3.72, 2.08, 0.18], [1.98, 5.65, 0.85], [-0.99, 3.49, 20.52], [1.18, 1.27, 20.56], [2.13, 4.2, 20.49], [-2.11, 8.88, 20.52], [4.35, 2.07, 20.63], [5.26, 4.96, 20.63], [0.0, 6.51, 20.6], [0.94, 9.51, 20.49], [7.31, 2.73, 20.63], [-3.06, 5.83, 20.49], [3.12, 7.15, 20.52], [9.59, 0.39, 20.56], [6.15, 8.11, 20.56], [0.0, 0.0, 22.28], [-1.45, 3.33, 22.35], [-3.43, 6.1, 22.3], [-2.02, 9.36, 22.35], [2.08, 3.74, 22.3], [0.0, 6.51, 22.53], [1.36, 9.69, 22.3], [5.64, 3.26, 22.18], [3.49, 6.84, 22.35], [9.61, 1.35, 1.14], [7.44, 4.28, 1.16], [5.31, 7.64, 1.14], [2.0, 0.78, 1.14], [0.26, 4.25, 1.18], [-2.08, 7.42, 1.18], [5.62, 1.18, 1.16], [3.86, 4.31, 1.16], [1.83, 7.86, 1.18], [9.04, 2.17, 20.0], [0.0, 0.0, 19.83], [0.77, 2.98, 19.95], [-3.44, 7.62, 19.95], [3.0, 0.85, 20.0], [3.9, 3.78, 19.94], [-1.33, 5.28, 19.96], [-0.4, 8.28, 19.96], [6.06, 1.49, 19.94], [6.96, 4.5, 19.94], [1.74, 5.97, 19.96], [2.68, 8.94, 19.95], [4.88, 6.74, 20.0], [5.51, 7.71, 3.4], [9.46, 1.3, 3.41], [7.44, 4.43, 3.46], [-1.88, 7.77, 3.43], [1.92, 1.08, 3.38], [-0.06, 4.42, 3.42], [1.91, 7.73, 3.5], [5.67, 1.33, 3.47], [3.77, 4.42, 3.45], [-3.78, 6.7, 6.47], [-0.02, 0.25, 6.57], [-1.88, 3.45, 6.62], [-0.01, 6.65, 6.55], [-1.89, 9.94, 6.48], [1.86, 3.47, 6.51], [3.77, 6.72, 6.65], [1.81, 9.94, 6.52], [5.61, 3.5, 6.78], [-1.77, 5.71, 9.79], [-3.73, 8.93, 9.59], [0.32, 2.49, 9.83], [1.95, 5.77, 9.81], [-0.28, 8.71, 9.78], [4.0, 2.54, 9.24], [5.64, 6.07, 10.0], [3.53, 9.24, 9.58], [7.65, 2.2, 9.5], [-2.15, 8.71, 12.95], [0.03, 6.48, 12.95], [0.88, 9.45, 13.04], [2.11, 4.14, 12.99], [3.09, 7.13, 12.97], [9.54, 0.36, 13.07], [4.3, 1.94, 13.04], [5.22, 4.9, 13.12], [6.12, 7.86, 13.15], [1.24, 1.14, 13.05], [7.37, 2.67, 13.02], [-2.98, 5.65, 13.15], [-0.89, 3.43, 13.04], [-1.7, 6.97, 15.53], [0.42, 4.72, 15.52], [1.32, 7.7, 15.51], [2.58, 2.45, 15.54], [3.46, 5.44, 15.55], [4.35, 8.42, 15.55], [4.77, 0.2, 15.54], [5.64, 3.18, 15.57], [6.54, 6.18, 15.61], [-3.88, 9.21, 15.54], [7.8, 0.93, 15.56], [8.68, 3.92, 15.59], [-0.45, 1.7, 15.54], [-1.3, 5.24, 18.06], [0.82, 2.98, 18.04], [1.73, 5.97, 18.06], [3.02, 0.77, 18.08], [3.91, 3.74, 18.06], [4.82, 6.72, 18.09], [-0.41, 8.24, 18.06], [6.06, 1.46, 18.06], [6.96, 4.45, 18.07], [-3.43, 7.52, 18.05], [2.62, 8.94, 18.05], [9.08, 2.18, 18.09], [0.01, -0.03, 17.97], [-3.86, 8.64, 2.62], [0.13, 2.23, 2.63], [-1.96, 5.57, 2.98], [0.05, 8.9, 2.98], [3.74, 2.24, 2.6], [1.87, 5.53, 3.0], [3.7, 8.91, 2.62], [7.55, 2.26, 2.59], [5.61, 5.53, 2.6], [-0.01, 0.12, 4.24], [9.34, 3.39, 4.32], [7.42, 6.65, 4.22], [3.8, 0.17, 4.24], [1.88, 3.31, 4.22], [-0.02, 6.65, 4.29], [7.57, 0.21, 4.25], [5.61, 3.44, 4.39], [3.76, 6.62, 4.34], [-1.89, 7.76, 5.74], [1.84, 1.26, 5.7], [-0.02, 4.5, 5.74], [1.88, 7.77, 5.8], [5.63, 1.31, 5.77], [3.76, 4.56, 5.8], [5.6, 7.81, 5.75], [9.38, 1.28, 5.75], [7.49, 4.5, 5.8], [-3.77, 8.94, 7.26], [0.03, 2.44, 7.4], [-1.89, 5.63, 7.37], [-0.09, 8.81, 7.3], [1.89, 5.65, 7.38], [3.73, 8.94, 7.31], [7.53, 2.35, 7.3], [5.64, 5.69, 7.48], [0.02, 6.7, 8.82], [-1.85, 10.01, 8.74], [2.03, 3.6, 8.81], [3.76, 6.92, 8.93], [7.2, 0.13, 8.76], [3.7, 2.32, 7.11], [7.51, 6.9, 8.6], [0.08, 0.38, 8.83], [-1.83, 3.57, 8.91], [2.26, 1.41, 10.2], [0.11, 4.63, 10.23], [1.78, 7.95, 10.24], [5.63, 1.27, 10.16], [3.87, 4.59, 10.25], [5.42, 8.36, 10.35], [9.64, 1.6, 10.29], [5.95, 3.72, 9.14], [-3.44, 7.41, 12.64], [-1.26, 5.2, 12.38], [-0.38, 8.25, 12.2], [0.78, 2.86, 12.28], [1.76, 5.89, 12.24], [2.61, 8.89, 12.4], [2.96, 0.72, 12.4], [3.87, 3.7, 12.46], [4.86, 6.61, 12.37], [-0.0, -0.2, 12.48], [6.04, 1.41, 12.45], [6.94, 4.44, 12.62], [9.12, 2.14, 12.48], [-3.0, 5.67, 15.03], [-0.87, 3.45, 14.93], [0.02, 6.47, 14.86], [1.28, 1.19, 14.93], [2.14, 4.19, 14.89], [3.06, 7.17, 14.88], [-2.15, 8.72, 14.9], [4.31, 1.95, 14.94], [5.21, 4.94, 15.0], [6.09, 7.92, 15.0], [0.87, 9.44, 14.92], [7.38, 2.68, 14.97], [9.54, 0.41, 14.95], [8.69, 3.94, 17.48], [-0.46, 1.72, 17.42], [0.42, 4.73, 17.42], [-3.88, 9.25, 17.42], [2.58, 2.49, 17.44], [3.48, 5.48, 17.45], [-1.71, 6.99, 17.44], [4.76, 0.22, 17.45], [5.64, 3.21, 17.46], [6.54, 6.22, 17.48], [1.32, 7.71, 17.42], [7.8, 0.93, 17.45], [4.35, 8.45, 17.43], [-3.58, 6.41, 10.66]]}, "run_times": ["search for forms and paths on the learned potential PET-MAD (211 atoms): 10,124 s on 16 vCPUs (AMD EPYC).", "r²SCAN relaxations of forms, paths and saddles in the DFT code, 17 runs (211 atoms): 28 to 284 s each on one H100.", "force constants on the learned potential PET-MAD, from which DFT's optimiser starts, 15 runs (211 atoms): 94 to 795 s each on 8 vCPUs (AMD EPYC, Intel Xeon).", "search for forms and paths on the learned potential PET-MAD, 15 runs (95 to 211 atoms): 4 to 1,391 s each on 8 vCPUs (AMD EPYC, Intel Xeon).", "r²SCAN single point, with a search for lower electronic states, in the DFT code, 7 runs (211 atoms): 42 to 68 s each on one H100.", "PBEsol stresses of the perfect crystal, for its lattice, in the DFT code (3 atoms): 6 s on 16 vCPUs (AMD EPYC).", "PBEsol single point, with a search for lower electronic states, in the DFT code, 3 runs (211 atoms): 23 to 24 s each on one H100.", "RPBE stresses of the perfect crystal, for its lattice, in the DFT code (3 atoms): 6 s on 16 vCPUs (AMD EPYC).", "RPBE single point, with a search for lower electronic states, in the DFT code, 3 runs (211 atoms): 22 to 26 s each on one H100.", "r²SCAN single point, with a search for lower electronic states, in the DFT code (212 atoms): 608 s on 16 vCPUs (AMD EPYC).", "PBEsol single point, with a search for lower electronic states, in the DFT code (212 atoms): 225 s on 16 vCPUs (AMD EPYC).", "RPBE single point, with a search for lower electronic states, in the DFT code (212 atoms): 487 s on 16 vCPUs (Intel Xeon).", "r²SCAN relaxations of forms, paths and saddles in the DFT code, 4 runs (95 atoms): 262 to 724 s each on 8 vCPUs (AMD EPYC, Intel Xeon).", "r²SCAN single point, with a search for lower electronic states, in the DFT code, 4 runs (95 to 96 atoms): 340 to 771 s each on 8 vCPUs (AMD EPYC, AMD EPYC 9755, Intel Xeon).", "PBEsol single point, with a search for lower electronic states, in the DFT code, 4 runs (95 to 96 atoms): 149 to 298 s each on 8 vCPUs (AMD EPYC, Intel Xeon).", "RPBE single point, with a search for lower electronic states, in the DFT code, 4 runs (95 to 96 atoms): 137 to 380 s each on 8 vCPUs (AMD EPYC, Intel Xeon)."]}